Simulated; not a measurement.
{"material": "R-3c GaBO₃(10-14) on Pnma GeS(100)", "family": "junctions of semiconductors and insulators", "design": {"substrate": "GeS", "film": "GaBO3", "fit": 1}, "method": "One abrupt interface between two stoichiometric slabs in vacuum, at 0 K, with the film strained to the substrate. Indices are on the axes of each space group's standard setting. Each crystal was relaxed beforehand in r²SCAN+rVV10 in VASP. The learned potential PET-MAD ranked its faces and endings, and with D3 chose the arrangement, and but for magnetic metals and some other magnets set the film's thinning and inner displacements and each slab's far face, which DFT holds as they are. r²SCAN+rVV10 in our DFT code (PAW, 480 eV, dipole correction) relaxed up to 6 Å on each side of the interface, and the same atoms of each slab alone, for up to three pairs of endings. The values are those of the pair with the highest work of separation less the cost of its two cuts, which is the potential's less what the bare slabs gain in DFT. Band edges are those of the unstrained bulk crystals in HSE06, plus any spin–orbit shift from r²SCAN in VASP, lined up by the atoms' potentials in each slab's middle, and followed to the interface along any field there.", "check_against_measurements": {"summary": "The valence offsets were compared with published measurements on 103 pairs, whatever face was measured, and the conduction offsets on 40, many of them derived from measured gaps. They were 0.91 and 0.93 eV off (root mean square). Half of the valence offsets were within 0.38 eV, but 19 missed by over 1 eV, and the worst by 3.9 eV. Sorted afterwards, those with a face that is said to be made neutral by a partly filled plane, or with a warning of a field, did no better than predicting no change, and those with a gap of over 6 eV were about 1.2 eV off. The work and the dipole are unchecked. About a fifth of the library was added after this comparison: most of its magnets, ordered alloys and semimetals, every crystal of over 24 atoms, and those with Pr, Nd or a noble gas.", "properties": {"valence offset": {"bar": "missed, with a mean error in a change of 0.92 eV, against a bar of 0.35 and 1.76 for predicting no change", "least_change_taken_as_resolved": "0.95 eV"}, "conduction offset": {"bar": "missed, with a mean error in a change of 0.70 eV, against a bar of 0.35 and 1.42 for predicting no change", "least_change_taken_as_resolved": "0.95 eV"}}}, "known_limit": "Our DFT code often warns that a k-mesh, which is shifted off Γ, lacks the crystal's symmetry. For 107 bulk crystals with that warning, the HSE06 gaps were within 0.1 eV of VASP's. Its effect on the slabs is untested.", "warnings": ["Nothing tests how far the two crystals would react in time, or whether this interface could be grown. Other faces, endings or oxygen contents can give very different values."], "substrate": {"formula": "GeS", "space_group": "Pnma", "lattice_lengths_A": [10.519, 3.602, 4.409], "face": "(100)", "cells_in_the_ending": 1, "outer_planes_before_relaxing": "GeS, GeS at 2.5 Å", "on_the_relaxed_bare_face": "each element's outermost atom lies at a depth of 0.0 Å for Ge and 0.3 Å for S", "hse06_gap_eV": 1.69, "r2scan_rvv10_gap_without_spin_orbit_coupling_eV": 1.3, "spin_orbit_coupling_included": true, "bare_ionisation_energy_eV": 5.16, "bare_electron_affinity_eV": 3.47}, "film": {"formula": "GaBO3", "space_group": "R-3c", "lattice_lengths_A": [4.572, 4.572, 14.143], "face": "(10-14)", "cells_in_the_ending": 1, "outer_planes_before_relaxing": "O₂, Ga₂B₂O₂ at 0.8 Å, O₂ at 1.6 Å, O₂ at 2.6 Å", "on_the_relaxed_bare_face": "each element's outermost atom lies at a depth of 0.0 Å for O, 0.7 Å for B and 0.9 Å for Ga", "note": "The lattice lengths are the unstrained crystal's, and the bare levels the strained film's.", "hse06_gap_eV": 6.31, "r2scan_rvv10_gap_without_spin_orbit_coupling_eV": 5.06, "spin_orbit_coupling_included": true, "bare_ionisation_energy_eV": 9.37, "bare_electron_affinity_eV": 3.06}, "fit": "1 cell of GaBO₃(10-14) on 2 of GeS(100), with [1-210] along [001], in 31.8 Å² and 110 atoms; the film is strained by +1.8% and −3.5% in the plane and +0.7% along its normal", "values": {"valence_offset_eV": -4.06, "conduction_offset_eV": 0.56, "work_of_separation_J_per_m2": 0.38, "shortest_distance_across_A": 2.78, "interface_dipole_eV": 0.15, "alignment": "straddling (type I), with the lower conduction edge in GeS and the higher valence edge in GeS"}, "standard_errors": {}, "definitions": {"valence_offset_eV": "The film's valence edge less the substrate's.", "conduction_offset_eV": "The film's conduction edge less the substrate's.", "work_of_separation_J_per_m2": "The energy to part the interface into two relaxed slabs, with the film still strained.", "shortest_distance_across_A": "The shortest distance between an atom of the substrate and one of the film.", "interface_dipole_eV": "How far joining raises the film's levels against the substrate's, from where a common vacuum level puts them."}, "search": ["the learned potential PET-MAD, with D3's dispersion, relaxed 32 placings, and has a work of separation of 0.48 J/m² for this one", "GeS ends, before relaxing and in one cell of its face, in GeS, GeS at 2.5 Å", "GaBO₃ ends, before relaxing and in one cell of its face, in O₂, Ga₂B₂O₂ at 0.8 Å, O₂ at 1.6 Å, O₂ at 2.6 Å"], "other_endings": [], "bonding": "shortest distance across 2.78 Å (O–Ge, the film's atom first); contacts within 1.17 times their covalent radii and 0.7 Å of both atoms' shortest: none", "structure": {"cell_A": [[0.0, 4.409, 0.0], [-7.204, 0.0, 0.0], [0.0, 0.0, 57.6]], "symbols": "Ge S S Ge Ge S S Ge Ge S S Ge Ge S S Ge Ge S S Ge Ge S S Ge Ge S S Ge Ge S S Ge Ge S S Ge Ge S S Ge O O Ga Ga B B O O O O O O Ga Ga B B O O O O O O Ga Ga B B O O O O O O Ga Ga B B O O O O O O Ga Ga B B O O O O O O Ga Ga B B O O O O O O Ga Ga B B O O O O", "substrate_atoms": 40, "positions_from_the_learned_potential_A": [[-0.9, 2.65, 6.81], [-2.7, 4.25, 7.12], [-0.9, 2.06, 9.15], [-2.7, 0.46, 9.46], [-0.9, 3.83, 12.18], [-2.7, 2.24, 12.47], [-0.9, 0.03, 14.54], [-2.7, 1.63, 14.84], [-0.9, 2.78, 17.44], [-2.7, 4.38, 17.73], [-0.9, 2.17, 19.8], [-2.7, 0.58, 20.1], [-0.9, 3.83, 22.7], [-2.7, 2.24, 22.99], [-0.9, 0.03, 25.06], [-2.7, 1.63, 25.36], [-0.92, 2.7, 28.07], [-2.71, 4.3, 28.4], [-0.89, 2.11, 30.4], [-2.71, 0.56, 30.75], [-4.5, 2.65, 6.81], [-6.3, 4.25, 7.12], [-4.5, 2.06, 9.15], [-6.3, 0.46, 9.46], [-4.5, 3.83, 12.18], [-6.3, 2.24, 12.47], [-4.5, 0.03, 14.54], [-6.3, 1.63, 14.84], [-4.5, 2.78, 17.44], [-6.3, 4.38, 17.73], [-4.5, 2.17, 19.8], [-6.3, 0.58, 20.1], [-4.5, 3.83, 22.7], [-6.3, 2.24, 22.99], [-4.5, 0.03, 25.06], [-6.3, 1.63, 25.36], [-4.51, 2.7, 28.08], [-6.31, 4.3, 28.28], [-4.52, 2.11, 30.4], [-6.32, 0.46, 30.69], [-5.17, 1.09, 50.79], [-1.57, 2.58, 50.79], [-2.39, 3.96, 49.88], [-5.99, 4.12, 49.88], [-0.64, 1.9, 50.09], [-4.24, 1.77, 50.09], [-0.6, 0.52, 50.11], [-4.21, 3.15, 50.11], [-6.9, 2.54, 49.25], [-3.29, 1.12, 49.25], [-2.11, 3.35, 48.06], [-5.71, 0.31, 48.06], [-6.6, 1.86, 47.35], [-3.0, 1.81, 47.35], [-4.79, 4.04, 47.3], [-1.19, 4.03, 47.3], [-4.79, 2.68, 47.36], [-1.18, 0.98, 47.35], [-3.88, 0.3, 46.53], [-0.28, 3.36, 46.53], [-6.29, 1.16, 45.47], [-2.68, 2.5, 45.47], [-3.59, 4.04, 44.68], [-7.19, 4.04, 44.68], [-1.78, 1.84, 44.67], [-5.39, 1.82, 44.68], [-1.79, 0.48, 44.67], [-5.38, 3.19, 44.68], [-0.88, 2.51, 43.88], [-4.49, 1.16, 43.88], [-3.28, 3.36, 42.82], [-6.88, 0.3, 42.82], [-0.58, 1.83, 42.02], [-4.18, 1.83, 42.02], [-5.98, 4.05, 42.02], [-2.38, 4.03, 42.02], [-5.99, 2.68, 42.02], [-2.38, 0.98, 42.03], [-5.08, 0.3, 41.22], [-1.48, 3.37, 41.22], [-0.28, 1.16, 40.16], [-3.88, 2.5, 40.16], [-4.78, 4.04, 39.37], [-1.18, 4.04, 39.37], [-2.98, 1.84, 39.36], [-6.58, 1.82, 39.37], [-2.98, 0.48, 39.36], [-6.58, 3.19, 39.37], [-2.07, 2.51, 38.57], [-5.68, 1.16, 38.57], [-4.48, 3.37, 37.5], [-0.88, 0.3, 37.5], [-1.76, 1.82, 36.72], [-5.36, 1.85, 36.73], [-7.17, 4.04, 36.73], [-3.57, 4.03, 36.73], [-7.18, 2.68, 36.67], [-3.57, 0.98, 36.66], [-6.25, 0.31, 35.97], [-2.65, 3.35, 35.96], [-1.47, 1.13, 34.77], [-5.07, 2.53, 34.77], [-5.97, 4.11, 34.19], [-2.37, 3.96, 34.17], [-4.12, 1.89, 33.95], [-0.53, 1.77, 33.95], [-4.16, 0.51, 33.9], [-0.54, 3.15, 33.92], [-3.18, 2.56, 33.25], [-6.79, 1.1, 33.25]], "relaxed_positions_A": [[-0.9, 2.65, 6.81], [-2.7, 4.25, 7.12], [-0.9, 2.06, 9.15], [-2.7, 0.46, 9.46], [-0.9, 3.83, 12.18], [-2.7, 2.24, 12.47], [-0.9, 0.03, 14.54], [-2.7, 1.63, 14.84], [-0.9, 2.78, 17.44], [-2.7, 4.38, 17.73], [-0.9, 2.17, 19.8], [-2.7, 0.58, 20.1], [-0.9, 3.83, 22.7], [-2.7, 2.24, 22.99], [-0.9, 0.03, 25.06], [-2.7, 1.63, 25.36], [-0.87, 2.67, 28.05], [-2.66, 4.26, 28.42], [-0.83, 2.06, 30.39], [-2.65, 0.53, 30.74], [-4.5, 2.65, 6.81], [-6.3, 4.25, 7.12], [-4.5, 2.06, 9.15], [-6.3, 0.46, 9.46], [-4.5, 3.83, 12.18], [-6.3, 2.24, 12.47], [-4.5, 0.03, 14.54], [-6.3, 1.63, 14.84], [-4.5, 2.78, 17.44], [-6.3, 4.38, 17.73], [-4.5, 2.17, 19.8], [-6.3, 0.58, 20.1], [-4.5, 3.83, 22.7], [-6.3, 2.24, 22.99], [-4.5, 0.03, 25.06], [-6.3, 1.63, 25.36], [-4.45, 2.66, 28.05], [-6.27, 4.26, 28.29], [-4.48, 2.05, 30.4], [-6.26, 0.42, 30.64], [-5.2, 1.13, 50.75], [-1.6, 2.62, 50.75], [-2.42, 4.0, 49.84], [-6.02, 4.16, 49.84], [-0.67, 1.94, 50.06], [-4.27, 1.8, 50.05], [-0.64, 0.56, 50.08], [-4.24, 3.18, 50.07], [-6.93, 2.58, 49.22], [-3.33, 1.16, 49.21], [-2.14, 3.39, 48.03], [-5.75, 0.35, 48.03], [-6.64, 1.9, 47.32], [-3.03, 1.85, 47.32], [-4.82, 4.08, 47.27], [-1.22, 4.07, 47.27], [-4.82, 2.72, 47.32], [-1.22, 1.02, 47.32], [-3.91, 0.34, 46.49], [-0.31, 3.4, 46.49], [-6.32, 1.2, 45.44], [-2.71, 2.54, 45.44], [-3.62, 4.08, 44.64], [-7.22, 4.08, 44.64], [-1.82, 1.88, 44.64], [-5.42, 1.86, 44.64], [-1.82, 0.52, 44.64], [-5.41, 3.23, 44.65], [-0.91, 2.55, 43.84], [-4.52, 1.2, 43.84], [-3.32, 3.4, 42.78], [-6.91, 0.34, 42.78], [-0.61, 1.87, 41.99], [-4.21, 1.87, 41.99], [-6.01, 4.09, 41.98], [-2.41, 4.07, 41.99], [-6.02, 2.72, 41.98], [-2.41, 1.02, 41.99], [-5.11, 0.34, 41.19], [-1.51, 3.4, 41.19], [-0.31, 1.2, 40.13], [-3.91, 2.54, 40.13], [-4.81, 4.08, 39.33], [-1.21, 4.08, 39.33], [-3.01, 1.88, 39.33], [-6.61, 1.86, 39.33], [-3.01, 0.52, 39.33], [-6.61, 3.23, 39.34], [-2.1, 2.55, 38.53], [-5.71, 1.2, 38.53], [-4.51, 3.4, 37.48], [-0.91, 0.34, 37.49], [-1.8, 1.85, 36.66], [-5.39, 1.89, 36.67], [-7.21, 4.08, 36.71], [-3.6, 4.07, 36.7], [-7.21, 2.72, 36.66], [-3.61, 1.02, 36.66], [-6.28, 0.34, 35.95], [-2.68, 3.4, 35.94], [-1.5, 1.17, 34.77], [-5.1, 2.57, 34.78], [-6.02, 4.14, 34.14], [-2.42, 4.01, 34.1], [-4.17, 1.92, 33.94], [-0.56, 1.82, 33.94], [-4.21, 0.54, 33.91], [-0.59, 3.2, 33.92], [-3.21, 2.58, 33.26], [-6.82, 1.15, 33.27]], "largest_force_eV_per_A": 0.06}, "run_times": ["structure search with the learned potential PET-MAD and D3 (110 atoms): 437 s on 16 vCPUs (AMD EPYC).", "r²SCAN+rVV10 potentials and edges of a bulk crystal in our DFT code, 2 runs (8 to 10 atoms): 4 to 6 s each on 16 vCPUs (AMD EPYC, Intel Xeon).", "HSE06 band edges of a bulk crystal in our DFT code, 2 runs (8 to 10 atoms): 6 to 15 s each on 16 vCPUs (AMD EPYC, Intel Xeon).", "r²SCAN+rVV10 relaxation of a slab in our DFT code, 3 runs (40 to 110 atoms): 21 to 168 s each on 16 vCPUs (AMD EPYC).", "r²SCAN+rVV10 single point of a slab in our DFT code, 3 runs (40 to 110 atoms): 17 to 94 s each on 16 vCPUs (AMD EPYC)."]}